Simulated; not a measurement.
{"formula": "Ba2MnS3F2", "space_group": "Pnma", "property": "effective masses", "method": {"name": "r²SCAN without spin–orbit coupling or phonons, as the bare bands' conductivity masses, averaged over each edge's carriers at 300 K", "program": "The DFT code and BoltzTraP2 26.3.1", "known_error": "We have no test on magnets or on bands as narrow as its electrons' and holes', whose masses depend strongly on the functional, and whose real carriers often hop as small polarons."}, "notes": ["A carrier's mass is the harmonic mean over directions.", "The distance to the next band is the least at one k-point, among the states within 0.1 eV of the edge.", "A density-of-states mass is that of one band with both spins which would hold as many carriers.", "Spin–orbit coupling splits a degenerate valence top, and can make the holes' density-of-states mass lighter.", "The moments are held in their order, which a real crystal may have lost at 300 K. Another order, even of nearly the same energy, can halve or double a heavy mass.", "Values are capped at 50 mₑ. A heavier mass is only rough, and the interpolation's noise can make it far too light.", "Coordinates of k are in the reciprocal axes of the conventional cell.", "The remaining notes are on the crystal's structure and ground state.", "r²SCAN can choose the wrong magnetic order, or give one to a crystal that really has none."], "caution": "Some of these results are doubtful; see the notes after them.", "structure": {"cell": {"a": 6.251, "b": 18.569, "c": 6.265}, "sites": [["Ba", "8d", 0.2478, 0.0798, 0.001], ["Mn", "4c", 0.3565, 0.25, 0.372], ["S", "4c", 0.2077, 0.25, 0.0462], ["S", "8d", 0.25, 0.149, 0.5016], ["F", "8d", 0.0009, 0.0011, 0.748]], "relaxed_in": "r²SCAN", "starting_structure": "a guess, made by putting other elements into another crystal's structure, and relaxing or resizing it with learned potentials"}, "values": {"electron_mass_mₑ": 11, "electron_masses_by_direction_mₑ": {"along a": 4.3, "along c": 26, "along b": "over 50"}, "electron_density_of_states_mass_mₑ": 6.5, "effective_density_of_conduction_states_at_300_K_per_cm3": 4.1e+20, "conduction_bottom_at": "Γ", "distance_to_the_next_conduction_band_of_its_spin_eV": 0.0, "distance_to_the_conduction_bottom_of_the_other_spin_eV": 1.03, "hole_mass_mₑ": 5.6, "hole_masses_by_direction_mₑ": {"along a": 3.5, "along c": 4.0, "along b": "over 50"}, "hole_density_of_states_mass_mₑ": 5.9, "effective_density_of_valence_states_at_300_K_per_cm3": 3.6e+20, "valence_top_at": "zone-boundary point k = (0, 0.5, 0.5)", "distance_to_the_next_valence_band_of_its_spin_eV": 0.0, "distance_to_the_valence_top_of_the_other_spin_eV": 0.94}, "ground_state": {"method": "r²SCAN", "program": "dft", "energy_above_hull_meV_per_atom": 76, "magnetic_order": "ferromagnetic", "kind_of_order_is_decided_in_this_method": false}, "notes_on_the_results": {"notes": ["Electrons, whose edge lies at Γ: 4.34 mₑ along a, 25.6 along c and 150 along b, with a harmonic mean of 10.9. Their density-of-states mass, that of one band with both spins which would hold as many carriers as all their valleys do, is 6.47 mₑ. Two bands of one spin meet at the edge. The other spin's edge lies about 1.03 eV higher.", "The valence band comes within 0.02 eV of its top at Γ too.", "Holes, whose edge lies at the zone-boundary point k = (0, 0.5, 0.5): 3.50 mₑ along a, 4.03 along c and 160 along b, with a harmonic mean of 5.56. Their band comes within 0.02 eV of that edge at Γ, where the gap counts as direct. Their density-of-states mass, that of one band with both spins which would hold as many carriers as all their valleys do, is 5.93 mₑ. Two bands of one spin meet at the edge. The other spin's edge lies about 0.94 eV lower.", "The gap of these bands, 0.20 eV, is well under HSE06's, 0.76, but HSE06 can overstate the gaps of such compounds, so either may be the nearer.", "The real crystal may be a metal, without these band edges.", "The remaining notes are on the crystal's structure and ground state.", "The magnetic order is undecided, since the lowest states are too close to rank with confidence.", "Without a U, the gap in r²SCAN of a compound with moments on an open d shell can be several times too narrow."]}, "run_times": {"this_property": ["r²SCAN single point with band energies, 6 runs (32 atoms, 72 k-points, spin-polarised): from 35 s (bands at 1 k-point) to 4.2 min (bands at 320 k-points) on 16 vCPUs (AMD EPYC), summing to 13 min.", "BoltzTraP2, band interpolation and Boltzmann transport (32 atoms, 8 bands, 241 irreducible k-points): 3 s on 4 vCPUs (AMD EPYC).", "Together these used 3.4 vCPU-hours."]}}